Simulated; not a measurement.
{"formula": "YAuOSe", "space_group": "P4/nmm", "property": "phonon spectrum", "method": {"name": "harmonic phonons by finite displacements in r²SCAN", "program": "Our DFT code for the forces and phonopy 4.13 for the interpolation, with our own scripts for the force constants and sums", "known_error": "In our tests of r²SCAN, 11 of 136 crystals with a measured structure had an imaginary mode, and in 7 crystals whose lowest mode was at 20i to 73i cm⁻¹, VASP's lay within 9 cm⁻¹ of it."}, "notes": ["The force constants are from frozen waves at 7 distinct wavevectors, on a superlattice that is at least 11 Å across.", "The LO–TO splitting is from Born charges and ε∞ found by perturbation theory in our DFT code with r²SCAN.", "The optical frequencies at Γ are without the shift of the longitudinal modes.", "The zone's boundary is listed only where a wave doubles the cell.", "The dispersion's lines are in the reciprocal axes of the conventional cell, and run from Γ up to the wave that doubles the primitive cell. A point with * is interpolated, which is least sure for the lowest branches, and can make a real mode imaginary. At ζ = 0 the longitudinal modes have their shift for that direction.", "A negative frequency is an imaginary one.", "The values leave out spin–orbit coupling."], "caution": "Some of these results are doubtful; see the notes after them.", "structure": {"origin_choice": 2, "cell": {"a": 3.916, "c": 9.56}, "sites": [["Y", "2c", 0.25, 0.25, 0.3843], ["Au", "2a", 0.75, 0.25, 0], ["O", "2b", 0.75, 0.25, 0.5], ["Se", "2c", 0.25, 0.25, 0.7837]], "relaxed_in": "r²SCAN", "starting_structure": "a guess, made by putting other elements into a known structure and scaling its cell"}, "values": {"has_imaginary_modes": true, "most_imaginary_frequency_cm-1": -78, "most_imaginary_at": "Γ", "highest_frequency_cm-1": 582, "optical_frequencies_at_gamma_cm-1": [-78, -78, -44, 71, 71, 78, 78, 82, 125, 125, 137, 160, 160, 163, 233, 348, 356, 356, 464, 509, 509], "highest_longitudinal_frequency_at_gamma_cm-1": 560, "frequencies_at_zone_boundary_cm-1": {"Z": [-73, -73, -43, 26, 26, 40, 40, 45, 72, 92, 92, 125, 125, 158, 158, 160, 173, 233, 347, 357, 357, 508, 508, 561], "M": [-52, -52, -29, -29, 108, 108, 117, 117, 129, 129, 143, 143, 148, 148, 160, 160, 255, 255, 319, 319, 338, 338, 582, 582], "A": [-52, -52, -26, -26, 108, 108, 121, 121, 128, 128, 143, 143, 148, 148, 161, 161, 255, 255, 319, 319, 338, 338, 581, 581], "X": [-17, -17, 19, 19, 80, 80, 81, 81, 107, 107, 125, 125, 136, 136, 148, 148, 233, 233, 374, 374, 441, 441, 507, 507], "R": [-15, -15, 19, 19, 80, 80, 81, 81, 96, 96, 134, 134, 136, 136, 146, 146, 233, 233, 372, 372, 440, 440, 509, 509]}, "dispersion_cm-1": {"(ζ, 0, 0)": {"ζ = 0": [-78, -58, -44, 0, 0, 0, 71, 78, 78, 82, 104, 125, 125, 137, 160, 160, 163, 233, 348, 356, 434, 464, 509, 509], "ζ = 1/8*": [-73, -45, -40, 19, 27, 48, 72, 77, 79, 94, 110, 122, 123, 137, 158, 161, 174, 227, 348, 362, 446, 448, 504, 513], "ζ = 1/4*": [-61, -39, 28, 33, 49, 67, 72, 90, 98, 111, 112, 120, 122, 138, 153, 155, 202, 222, 350, 381, 420, 469, 491, 517], "ζ = 3/8*": [-43, -31, 24, 55, 60, 65, 81, 97, 103, 115, 119, 122, 128, 143, 147, 150, 224, 228, 359, 395, 409, 469, 490, 516], "ζ = 1/2": [-17, -17, 19, 19, 80, 80, 81, 81, 107, 107, 125, 125, 136, 136, 148, 148, 233, 233, 374, 374, 441, 441, 507, 507]}, "(ζ, ζ, 0)": {"ζ = 0": [-78, -58, -44, 0, 0, 0, 71, 78, 78, 82, 104, 125, 125, 137, 160, 160, 163, 233, 348, 356, 434, 464, 509, 509], "ζ = 1/8*": [-66, -40, -22, 25, 42, 61, 66, 78, 91, 95, 113, 123, 124, 138, 159, 168, 176, 225, 343, 355, 437, 467, 490, 524], "ζ = 1/4*": [-56, -34, 29, 72, 76, 78, 89, 98, 99, 113, 113, 120, 142, 142, 151, 174, 210, 231, 333, 350, 398, 434, 525, 550], "ζ = 3/8*": [-52, -30, -18, -14, 102, 105, 111, 114, 120, 126, 126, 130, 146, 148, 153, 170, 242, 248, 324, 342, 359, 360, 567, 573], "ζ = 1/2": [-52, -52, -29, -29, 108, 108, 117, 117, 129, 129, 143, 143, 148, 148, 160, 160, 255, 255, 319, 319, 338, 338, 582, 582]}, "(0, 0, ζ)": {"ζ = 0": [-78, -78, -44, 0, 0, 0, 71, 71, 78, 78, 82, 125, 125, 160, 160, 163, 172, 233, 348, 356, 356, 509, 509, 560], "ζ = 1/8*": [-77, -77, -43, 6, 6, 15, 65, 65, 81, 82, 82, 125, 125, 160, 160, 163, 172, 233, 348, 356, 356, 509, 509, 560], "ζ = 1/4*": [-76, -76, -43, 13, 13, 29, 56, 56, 78, 87, 87, 125, 125, 159, 159, 162, 172, 233, 347, 356, 356, 509, 509, 561], "ζ = 3/8*": [-74, -74, -43, 21, 21, 41, 46, 46, 74, 91, 91, 125, 125, 159, 159, 161, 173, 233, 347, 357, 357, 508, 508, 561], "ζ = 1/2": [-73, -73, -43, 26, 26, 40, 40, 45, 72, 92, 92, 125, 125, 158, 158, 160, 173, 233, 347, 357, 357, 508, 508, 561]}}, "density_of_states": {"bin_width_cm-1": 40, "percent_of_modes": [5, 9, 19, 20, 4, 6, 1, 0, 7, 5, 3, 2, 3, 4, 2], "percent_imaginary": 10.4}, "mean_frequency_cm-1": null, "zero_point_energy_meV_per_atom": null, "vibrational_entropy_J_per_K_mol_atoms": null, "isochoric_heat_capacity_J_per_K_mol_atoms": null}, "ground_state": {"method": "r²SCAN", "program": "our DFT code", "energy_above_hull_meV_per_atom": 162, "magnetic_order": "none"}, "notes_on_the_results": {"notes": ["There are imaginary modes at 7 of the 7 wavevectors that were calculated. The lowest calculated mode is 78i cm⁻¹ at Γ. It has 52% of its kinetic energy on Se and 41% on Au, and moves the atoms mostly perpendicular to c. Se moves furthest. So the crystal would distort at 0 K, unless zero-point motion prevents it. Heat can make such a structure stable, which harmonic phonons can't show.", "The sums over the modes don't count as values, since they need every mode to be real. With every imaginary mode, which is 10.4% of all, taken as a real one of the same size, the sums over the zone give a mean frequency of 191 cm⁻¹, a zero-point energy of 35.5 meV per atom, and at 298 K an entropy of 37.2 and a heat capacity of 22.5 J/(K·mol of atoms). The lowest gap in the spectrum runs from 255 to 319 cm⁻¹.", "The remaining notes are on the crystal's structure and ground state.", "In our tests on compounds of Rh, Ir, Pd, Pt or Au with oxygen or a halogen, so narrow a gap in r²SCAN was typically 45 to 65% narrower than HSE06's, which may itself be too wide."]}, "run_times": {"this_property": ["Our DFT code, r²SCAN single point (8 atoms, 512 k-points): 16 s on 4 vCPUs (AMD EPYC).", "Our DFT code, r²SCAN single point, 30 runs: from 15 s (8 atoms, 512 k-points) to 1.9 min (32 atoms, 128 k-points) on 16 vCPUs, summing to 22 min.", "Our DFT code, r²SCAN DFPT permittivity and Born charges with their ground state (8 atoms, 256 k-points, 720-point k-mesh for the density and further k-points of its own for the field's response): 50 s on 16 vCPUs (AMD EPYC).", "phonopy, phonon spectrum and thermal properties from given force constants (8 atoms): 2 s on 4 vCPUs (Intel Xeon).", "phonopy, phonon density of states from given force constants (8 atoms): 1 s on 4 vCPUs (Intel Xeon).", "phonopy, phonon dispersion from given force constants (8 atoms): 1 s on 4 vCPUs (Intel Xeon).", "Together these used 6.1 vCPU-hours."]}}